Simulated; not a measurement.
{"formula": "Ti2(PO4)2(SeO4)", "space_group": "Cc", "property": "band gap", "method": {"name": "HSE06, without phonons or spin–orbit coupling, but for the values that name the coupling", "program": "dft"}, "notes": ["Coordinates of k are in the reciprocal axes of the conventional cell."], "structure": {"cell": {"a": 14.808, "b": 8.633, "c": 8.859, "beta": 123.96}, "sites": [["Ti", "4a", 0, 0.2298, 0], ["Ti", "4a", 0.2181, 0.2551, 0.6437], ["P", "4a", 0.1133, 0.0237, 0.8265], ["P", "4a", 0.2492, 0.396, 0.3278], ["Se", "4a", 0.4589, 0.0944, 0.8023], ["O", "4a", 0.0258, 0.0764, 0.167], ["O", "4a", 0.05, 0.1217, 0.8828], ["O", "4a", 0.0668, 0.3181, 0.4673], ["O", "4a", 0.1441, 0.3203, 0.1735], ["O", "4a", 0.1674, 0.1298, 0.7629], ["O", "4a", 0.1955, 0.0779, 0.484], ["O", "4a", 0.2425, 0.4279, 0.7924], ["O", "4a", 0.2624, 0.3711, 0.5114], ["O", "4a", 0.3496, 0.3319, 0.3394], ["O", "4a", 0.3629, 0.1695, 0.8191], ["O", "4a", 0.4382, 0.123, 0.6037], ["O", "4a", 0.4653, 0.0925, 0.3263]], "relaxed_in": "r²SCAN", "starting_structure": "a guess, made by putting other elements into another crystal's structure, and relaxing or resizing it with learned potentials"}, "values": {"band_gap_eV": 4.35, "gap_type": "direct", "valence_top_at": "zone-boundary point k = (1, 0, 0)", "conduction_bottom_at": "zone-boundary point k = (1, 0, 0)", "least_direct_gap_eV": 4.35, "band_gap_with_spin_orbit_eV": 4.35}, "ground_state": {"method": "r²SCAN", "program": "dft", "energy_above_hull_meV_per_atom": 0, "band_gap_eV": 3.1, "magnetic_order": "none"}, "notes_on_the_results": {"notes": ["Spin–orbit coupling doesn't change the gap in r²SCAN on this structure, and so is taken not to change HSE06's."], "on_the_method": {"known_error": "In our tests on 35 oxides of early transition metals to which it gave over 4 eV, HSE06's gap was always wider than the measured one, mostly an edge of absorption, by 1.0 eV on average."}}, "run_times": {"this_property": ["HSE06 single point with band energies (34 atoms, 16 k-points, bands at 4 k-points): 76 s on 16 vCPUs (AMD EPYC).", "r²SCAN+SOC single point with band energies (34 atoms, 24 k-points, with a search for the band edges over many further k-points): 3.0 min on 16 vCPUs (AMD EPYC).", "Together these used 68 vCPU-minutes.", "Of these, the runs added for a study of the band edges with spin–orbit coupling (methods run: r²SCAN+SOC) used 47 vCPU-minutes.", "A calculation may also rest on runs that weren't added for it."]}}